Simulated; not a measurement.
{"series": "Competing phases: a (hkl) superlattice of rock-salt MgO and BeO, with 4 and 2 planes of cations in turn, stress-free", "what_changes": "the layers' plane", "about": "These values are gathered from the members' own records, and the series may have further members that aren't given here. A pair of members is compared in the methods that have both. The methods disagree on it if two put it in opposite orders, each by more than any stated margin, and it's otherwise too close to tell if one is within that margin. Signs are counted likewise. A percentage is null where the mean size is within the margin. Agreement between methods doesn't show that they're right.", "quantities": [{"quantity": "its energy over the compounds into which it could split, in meV per formula unit", "methods_and_checks": ["DFT in VASP at 0 K, in small ordered cells, from structures that the learned potential PET-MAD proposed. Each functional has its own relaxations, but for HSE06, which is on the r²SCAN+rVV10 structures. For such cells it has no check against measurements."], "members": [{"member": "(001)", "note": "From some starts the learned potential relaxed the rock-salt cell into another structure, which it put about 83 meV per formula unit lower, so that cell is probably only metastable.", "r²SCAN+rVV10": 261.1, "PBEsol": 244.5, "LDA": 253.1, "HSE06": 263.0}, {"member": "(110)", "r²SCAN+rVV10": 190.9, "PBEsol": 193.9, "LDA": 212.0, "HSE06": 184.1}, {"member": "(111)", "r²SCAN+rVV10": 223.2, "PBEsol": 214.4, "LDA": 226.1, "HSE06": 217.5}], "agreement": {"margin": 1.5, "all methods": {"on_each_member's_sign": {"agree": 3, "disagree": 0}, "on_each_pair's_order": {"agree": 3, "disagree": 0}}, "PBEsol against r²SCAN+rVV10": {"on_each_member's_sign": {"agree": 3, "disagree": 0}, "on_each_pair's_order": {"agree": 3, "disagree": 0}, "mean_difference": -7.47, "mean_absolute_difference_as_percent_of_the_mean_size": 4.2, "mean_absolute_difference_in_changes_between_members_as_percent_of_their_mean_size": 27.9}, "LDA against r²SCAN+rVV10": {"on_each_member's_sign": {"agree": 3, "disagree": 0}, "on_each_pair's_order": {"agree": 3, "disagree": 0}, "mean_difference": 5.33, "mean_absolute_difference_as_percent_of_the_mean_size": 4.7, "mean_absolute_difference_in_changes_between_members_as_percent_of_their_mean_size": 41.5}, "HSE06 against r²SCAN+rVV10": {"on_each_member's_sign": {"agree": 3, "disagree": 0}, "on_each_pair's_order": {"agree": 3, "disagree": 0}, "mean_difference": -3.53, "mean_absolute_difference_as_percent_of_the_mean_size": 2.1, "mean_absolute_difference_in_changes_between_members_as_percent_of_their_mean_size": 12.4}}}]}